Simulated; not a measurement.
{"property": "local vibrational modes of a defect", "host": "α-quartz SiO₂", "formula": "SiO2", "defect": "C on a site of O paired with Mg on a site of Si", "symbol": "C_O–Mg_Si", "charge": "0", "space_group_of_the_host": "P3_221", "series": ["Local modes of C on a site of O paired with another defect, in α-quartz SiO₂", "Local modes of C_O–Mg_Si in α-quartz SiO₂, by charge", "Local modes of C_O–Mg_Si(0) across hosts"], "method": "Every value is calculated by DFT, and not measured, in the plane-wave PAW program VASP 6.6.1, and is in the meta-GGA r²SCAN unless it's under another method's name. The cell has 72 sites, on the lattice of r²SCAN in our DFT code, with one mean-value k-point, a cutoff of 500 eV and the PAW files C_GW_new, Mg, O_GW_new and Si. Each run began with a rough one in PBEsol. The form and spin that it starts from were the lowest at this charge in HSE06, in a search of many sites, shapes and spins in our DFT code, on an earlier build, in which this charge is stable for some Fermi levels. That leaves out states whose carrier spreads into the host's bands. Such a search misses a lower form in about 4% of cases. r²SCAN relaxed that start, and moved the light atom (C#1) by ±0.02 Å along three axes. The other force constants began as the perfect supercell's in r²SCAN, with guessed springs for new bonds. Those that a local mode needs were then calculated, by further moves along it, until at least 95% of it lay along calculated moves. That analysis is by our own code. To compare methods, the screened hybrid HSE06 and the GGAs PBEsol and RPBE were each set to relax the defect in that cell, and to move it there along the highest of those modes, up to three (only the highest of a degenerate set), allowing for a small change in their shape. All keep that one lattice. Each method's own would change its values. There is no dispersion term, spin–orbit coupling, temperature or zero-point expansion of the lattice.", "lab_check": "For modes of heavier atoms, r²SCAN passed a check against 45 measured lines in semiconductors, with none in an oxide. It found no mode for one. Its harmonic values of the rest were 2.0% off on average and 9% at worst, and its changes between defects in one host were 8% off, with the right sign in 269 of the 270 that were over 3%. HSE06 was about 2% off, and PBEsol and RPBE 3 to 4% too low. Over both H and heavier atoms, 45 isotope shifts were 4.6% off. Most of the measured lines were read in abstracts, reviews and tables, and no mode in a gap of the host's bands was among them.", "known_error": "In 95 defects in oxides, nitrides and other crystals with wide gaps, a cell of about twice this size changed local modes by 0.5% on average and 2.6% at most, but for one that relaxed otherwise. A 2×2×2 k-mesh changed those of about 120 defects by 0.2% on average and 3% at most. Harder PAW files at 950 eV changed 115 defects' modes by 0.5% on average and 7% at most. Moving every atom changed three defects' by at most 0.2%. A mode near a band's edge can count as local in one cell and not in another, and one can be missed if it's weakly localised, above all in a gap, or if it lies mostly on a displaced neighbour. Under 1,000 cm⁻¹ HSE06's values, which come from its forces, are now and then rough. ", "definitions": "A local mode here lies outside the perfect crystal's phonon bands (over 1% above their top, or in a gap and 2.5% clear of them), and has at least 30% of its kinetic energy on the light atoms and their neighbours. The defect's other atoms may have modes of their own, which are given apart, and only where they were calculated and lie over 2% above the bands. The point group is that of the atoms within about 3 Å of the defect, to 0.05 Å. Modes that it makes degenerate are given as one, at their mean, since the cell's shape and its k-points can split them, and can lower the point group too. Wavenumbers are harmonic unless they're called anharmonic, and are for each element's commonest isotope. Whether a mode shows in infrared absorption or Raman scattering isn't calculated. A light atom's force constants and own wavenumbers are with every other atom held, along its three principal axes, and aren't lines of a spectrum. Its quartiles are those of the wavenumbers among which its kinetic energy along that axis is shared once all atoms move. Inside the host's bands these are rough, since they rest mostly on the perfect crystal's force constants, and are no sharp lines. A small v is a vacancy.", "notes": ["In the search another spin lay within about 0.1 eV, so its spin is undecided."], "structure_in_r²SCAN": {"shape": "One C lies 0.57 Å from a 2-fold site of O, with 1 O at 1.37 Å and 1 Si at 1.85 Å. One Mg lies between the sites, with 4 O at 1.86 to 2.22 Å. A 4-fold site of Si is empty, 1.55 Å from the C and 1.31 Å from the Mg. Those two atoms are 2.81 Å apart.", "point_group": "C1", "atoms_Å": {"C#1": "0.000 0.000 0.000", "O#2": "-1.142 0.729 -0.174", "Si#3": "0.615 -1.689 0.453", "O#4": "-2.194 3.100 -0.550", "Mg#5": "-1.668 0.495 -2.210"}, "largest_force_left_eV/Å": 0.008}, "electrons_in_r²SCAN": {"net_spin_μB": 2, "moments_in_the_atoms'_spheres_μB": {"C#1": 0.96, "O#2": 0.14}, "least_gap_within_one_spin_at_the_k_point_eV": 4.26, "energies_of_other_net_spins_above_it_unrelaxed_eV": {"0 μB, with every electron paired (opposed spins weren't tried, and may lie lower)": 1.28, "4 μB": 6.31}}, "top_of_the_host's_phonon_bands_in_r²SCAN": "1226 cm⁻¹, from the force constants of a perfect cell of 144 sites. Those lack the long-range field of the longest longitudinal optical waves, which may lie higher, or in a gap. Without that field a gap among the optical bands can also close, and a mode in it then isn't listed.", "local_modes": [{"r²SCAN_wavenumber_cm⁻¹": 1287, "degeneracy": 1, "lies": "5% above the host's phonon bands, but so near them that the longest longitudinal optical waves, which the cell lacks, may reach it", "motion": "It mainly stretches O#2–C#1.", "shares_of_its_kinetic_energy": {"C#1": 0.58, "O#2": 0.31, "Si#3": 0.03}, "moves_for_a_longest_of_1": {"C#1": "0.74 -0.65 0.17", "O#2": "-0.50 0.39 -0.02", "Si#3": "-0.05 0.15 -0.04", "O#4": "0.05 -0.07 0.05"}, "changes_of_bonds_with_those_moves": {"C#1–O#2": 1.61, "C#1–Si#3": -1.04}, "direction_of_C#1's_move": "80° from the c axis", "isotopes_in_r²SCAN": [{"change": "¹³C in place of ¹²C at C#1", "wavenumber_cm⁻¹": 1259, "shift_cm⁻¹": -28.4}, {"change": "¹⁸O in place of ¹⁶O at O#2", "wavenumber_cm⁻¹": 1265, "shift_cm⁻¹": -21.8}], "by_method_cm⁻¹": {"r²SCAN": 1287, "HSE06": 1340, "PBEsol": 1322, "RPBE": 1279}, "methods'_range_as_%_of_their_mean": 4.7}], "light_atoms_in_r²SCAN": [{"atom": "C#1", "neighbours_Å": {"O#2": 1.366, "Si#3": 1.854}, "angle_between_them_°": 143, "principal_axes": [{"axis": "-0.71 0.68 -0.18", "force_constant_eV/Å²": 50.2, "own_wavenumber_cm⁻¹": 1067, "quartiles_cm⁻¹": [610, 1290, 1290]}, {"axis": "0.70 0.71 -0.09", "force_constant_eV/Å²": 7.76, "own_wavenumber_cm⁻¹": 419, "quartiles_cm⁻¹": [280, 410, 500]}, {"axis": "-0.06 0.19 0.98", "force_constant_eV/Å²": 3.49, "own_wavenumber_cm⁻¹": 281, "quartiles_cm⁻¹": [230, 280, 320]}]}], "bonds_by_method_Å": {"C#1–O#2": {"r²SCAN": 1.366, "HSE06": 1.353, "PBEsol": 1.351, "RPBE": 1.365}}, "host_crystal": {"primitive_cell_Å": ["4.9192 0.0000 0.0000", "-2.4596 4.2602 0.0000", "0.0000 0.0000 5.4160"], "supercell_matrices": {"72 sites": [[-1, -2, -1], [1, 2, -1], [2, 0, -1]]}}, "run_times": ["r²SCAN relaxation, force constants and local modes, in VASP, in the small cell (72 atoms): 2,621 s on 16 vCPUs (AMD EPYC).", "HSE06 relaxation and displacements, in VASP, in the small cell (72 atoms): 4,098 s on 32 vCPUs (AMD EPYC).", "PBEsol relaxation and displacements, in VASP, in the small cell (72 atoms): 985 s on 16 vCPUs (AMD EPYC).", "RPBE relaxation and displacements, in VASP, in the small cell (72 atoms): 763 s on 16 vCPUs (AMD EPYC).", "r²SCAN single point at another spin, in VASP, in the small cell (72 atoms): 102 s on 16 vCPUs (AMD EPYC).", "r²SCAN single point at another spin, in VASP, in the small cell, begun again by direct minimisation as density mixing had failed (72 atoms): 1,437 s on 16 vCPUs (Intel Xeon)."]}